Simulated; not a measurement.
{"material": "P4/nmm Ta₂Se(001) on I4/mmm Rb₂CaH₄(001)", "family": "metals on semiconductors and insulators", "design": {"substrate": "Rb2CaH4", "film": "Ta2Se", "fit": 1}, "method": "One abrupt interface between two stoichiometric slabs in vacuum, at 0 K, with the film strained to the substrate. Indices are on the axes of each space group's standard setting. Each crystal was relaxed beforehand in r²SCAN+rVV10 in VASP. The learned potential PET-MAD ranked its faces and endings, and with D3 chose the arrangement, and but for magnetic metals and some other magnets set the film's thinning and inner displacements and each slab's far face, which DFT holds as they are. r²SCAN+rVV10 in our DFT code (PAW, 480 eV, dipole correction) relaxed up to 6 Å on each side of the interface, and the same atoms of each slab alone, for up to three pairs of endings. The values are those of the pair with the highest work of separation less the cost of its two cuts, which is the potential's less what the bare slabs gain in DFT. Band edges are those of the unstrained bulk crystals in HSE06, plus any spin–orbit shift from r²SCAN in VASP, lined up by the atoms' potentials in each slab's middle, and followed to the interface along any field there.", "check_against_measurements": {"summary": "The barriers were compared with published measurements on 249 pairs, whatever face was measured and with a pair's two barriers related by its measured gap, and were 0.45 eV off for electrons and 0.53 for holes (root mean square), with the largest misses on wide gaps. Their differences between two substrates under one metal beat predicting none, though for electrons only narrowly without the gaps of over 5 eV, but those between two metals on one substrate didn't: they were 0.44 eV off against 0.38, though 70% of those measured at 0.2 eV or more had the right sign. The works were compared with those of 62 pairs, mostly from liquid drops on ceramics or glass and then raised by 28% (the median by which the solid metals' calculated surface energies exceed their liquids' measured surface tensions), and were 0.76 J/m² too high on average, most of all on nitrides, SiC and diamond, and their differences were worse than predicting none (1.04 against 0.54 J/m²). The dipole is unchecked. Where two metals' barriers were calculated to differ by 0.65 eV or more, the measured difference was typically a third of that, so a ranking of metals is the calculation's, and may not hold in real contacts. The 25 electron barriers that were calculated at 0.6 eV or less, with 1.5 eV or more for holes, were 0.5 eV too low on average. About a fifth of the library was added after this comparison: most of its magnets, ordered alloys and semimetals, every crystal of over 24 atoms, and those with Pr, Nd or a noble gas. Eleven electron barriers with those metals, seven of them Cr's, were then 0.77 eV off, or 0.43 without Cr on BN, which was 2.2 eV too low. Three more were stopped unfinished.", "properties": {"electron barrier": {"bar": "missed, with an error in a change of substrate of 0.63 eV, against a bar of 0.40 and 1.31 for predicting no change", "least_change_taken_as_resolved": "0.65 eV"}, "hole barrier": {"bar": "missed, with an error in a change of substrate of 0.80 eV, against a bar of 0.40 and 1.71 for predicting no change", "least_change_taken_as_resolved": "0.8 eV"}}, "failed": {"a barrier's change between two metals on one substrate": "an error of 0.44 eV, against a bar of 0.40 and 0.38 for predicting no change", "work of separation": "an error in a change of 1.04 J/m², against a bar of 0.45 and 0.54 for predicting no change"}}, "known_limit": "Against measurements of liquid metals on crystals with a gap, this method's works of separation did worse than predicting no change. They are those of ideal, clean faces, and can be many times the measured ones, above all on diamond, SiC and nitrides. Our DFT code often warns that a k-mesh, which is shifted off Γ, lacks the crystal's symmetry. For 107 bulk crystals with that warning, the HSE06 gaps were within 0.1 eV of VASP's. Its effect on the slabs is untested.", "warnings": ["Nothing tests how far the two crystals would react in time, or whether this interface could be grown. Other faces, endings or oxygen contents can give very different values."], "substrate": {"formula": "Rb2CaH4", "space_group": "I4/mmm", "lattice_lengths_A": [4.459, 4.459, 14.713], "face": "(001)", "cells_in_the_ending": 1, "outer_planes_before_relaxing": "RbH, CaH₂ at 2.3 Å", "on_the_relaxed_bare_face": "each element's outermost atom lies at a depth of 0.0 Å for H, 0.1 Å for Rb and 2.3 Å for Ca", "hse06_gap_eV": 4.43, "r2scan_rvv10_gap_without_spin_orbit_coupling_eV": 3.72, "spin_orbit_coupling_included": true, "bare_ionisation_energy_eV": 4.65, "bare_electron_affinity_eV": 0.22}, "film": {"formula": "Ta2Se", "space_group": "P4/nmm", "lattice_lengths_A": [3.366, 3.366, 9.98], "face": "(001)", "cells_in_the_ending": 1, "outer_planes_before_relaxing": "Se, Ta at 1.2 Å, Ta at 2.8 Å", "on_the_relaxed_bare_face": "each element's outermost atom lies at a depth of 0.0 Å for Se and 1.2 Å for Ta", "note": "The lattice lengths are the unstrained crystal's, and the bare levels the strained film's.", "bare_work_function_eV": 3.71}, "fit": "9 cells of Ta₂Se(001) on 5 of Rb₂CaH₄(001), with [010] along [2-10], in 99.4 Å² and 213 atoms; the film is strained by −1.3% and −1.3% in the plane and +1.4% along its normal", "values": {"electron_barrier_eV": 2.86, "hole_barrier_eV": 1.56, "work_of_separation_J_per_m2": 0.27, "shortest_distance_across_A": 3.23, "interface_dipole_eV": 0.62}, "standard_errors": {}, "definitions": {"electron_barrier_eV": "The substrate's conduction edge less the Fermi level.", "hole_barrier_eV": "The Fermi level less the substrate's valence edge.", "work_of_separation_J_per_m2": "The energy to part the interface into two relaxed slabs, with the film still strained.", "shortest_distance_across_A": "The shortest distance between an atom of the substrate and one of the film.", "interface_dipole_eV": "How far joining raises the film's levels against the substrate's, from where a common vacuum level puts them."}, "search": ["the learned potential PET-MAD, with D3's dispersion, relaxed 32 placings, and has a work of separation of 0.40 J/m² for this one", "Rb₂CaH₄ ends, before relaxing and in one cell of its face, in RbH, CaH₂ at 2.3 Å", "Ta₂Se ends, before relaxing and in one cell of its face, in Se, Ta at 1.2 Å, Ta at 2.8 Å"], "other_endings": [], "bonding": "shortest distance across 3.23 Å (Se–H, the film's atom first); contacts within 1.17 times their covalent radii and 0.7 Å of both atoms' shortest: Se–Rb 9.1 per nm² at 3.37–3.91 Å", "structure": {"cell_A": [[4.459, 8.918, 0.0], [-8.918, 4.459, 0.0], [0.0, 0.0, 53.76]], "symbols": "H Rb Ca H H Rb H H Rb Ca H H Rb H H Rb Ca H H Rb H H Rb Ca H H Rb H H Rb Ca H H Rb H H Rb Ca H H Rb H H Rb Ca H H Rb H H Rb Ca H H Rb H H Rb Ca H H Rb H H Rb Ca H H Rb H H Rb Ca H H Rb H H Rb Ca H H Rb H H Rb Ca H H Rb H H Rb Ca H H Rb H H Rb Ca H H Rb H Se Ta Ta Ta Ta Se Se Ta Ta Ta Ta Se Se Ta Ta Ta Ta Se Se Ta Ta Ta Ta Se Se Ta Ta Ta Ta Se Se Ta Ta Ta Ta Se Se Ta Ta Ta Ta Se Se Ta Ta Ta Ta Se Se Ta Ta Ta Ta Se Se Ta Ta Ta Ta Se Se Ta Ta Ta Ta Se Se Ta Ta Ta Ta Se Se Ta Ta Ta Ta Se Se Ta Ta Ta Ta Se Se Ta Ta Ta Ta Se Se Ta Ta Ta Ta Se Se Ta Ta Ta Ta Se Se Ta Ta Ta Ta Se", "substrate_atoms": 105, "positions_from_the_learned_potential_A": [[-4.46, 4.45, 7.0], [-2.23, 6.68, 7.1], [-0.0, 8.92, 9.29], [-2.23, 8.92, 9.31], [0.0, 6.69, 9.31], [-2.23, 6.69, 11.46], [-0.0, 8.92, 11.59], [-2.23, 6.69, 14.34], [-4.46, 4.46, 14.46], [-2.23, 6.69, 16.64], [-0.0, 6.69, 16.64], [-2.23, 8.92, 16.64], [-0.0, 8.92, 18.82], [-2.23, 6.69, 18.94], [-4.46, 4.46, 21.7], [-2.23, 6.69, 21.82], [-4.47, 4.47, 23.99], [-2.24, 4.47, 23.94], [-4.44, 6.7, 23.94], [-2.22, 6.71, 26.09], [0.02, 8.89, 26.24], [-4.46, 8.91, 7.0], [-2.23, 11.14, 7.1], [-4.46, 4.46, 9.29], [-6.69, 4.46, 9.31], [-4.46, 2.23, 9.31], [-2.23, 11.15, 11.46], [-4.46, 4.46, 11.59], [-2.23, 11.15, 14.34], [-4.46, 8.92, 14.46], [-2.23, 11.15, 16.64], [-0.0, 11.15, 16.64], [-6.69, 4.46, 16.64], [-4.46, 4.46, 18.82], [-2.23, 11.15, 18.94], [-4.46, 8.92, 21.7], [-2.23, 11.15, 21.82], [-4.45, 8.93, 23.99], [-2.22, 8.91, 23.93], [-4.45, 11.15, 23.94], [-2.19, 11.21, 26.25], [-4.47, 4.48, 26.25], [-4.46, 13.37, 7.0], [-6.69, 6.68, 7.1], [-4.46, 8.92, 9.29], [2.23, 4.46, 9.31], [-4.46, 6.69, 9.31], [-6.69, 6.69, 11.46], [-4.46, 8.92, 11.59], [-6.69, 6.69, 14.34], [-8.92, 4.46, 14.46], [-6.69, 6.69, 16.64], [-4.46, 6.69, 16.64], [2.23, 4.46, 16.64], [-4.46, 8.92, 18.82], [-6.69, 6.69, 18.94], [-8.92, 4.46, 21.7], [-6.69, 6.69, 21.82], [-8.92, 4.46, 24.0], [-6.69, 4.46, 23.94], [-0.01, 2.23, 23.94], [-6.74, 6.72, 26.24], [-4.44, 8.93, 26.25], [0.0, 4.45, 7.0], [2.23, 6.68, 7.1], [-0.0, 0.0, 9.29], [2.23, 8.92, 9.31], [-4.46, 11.15, 9.31], [2.23, 6.69, 11.46], [4.46, 8.92, 11.59], [2.23, 6.69, 14.34], [0.0, 4.46, 14.46], [2.23, 6.69, 16.64], [-4.46, 11.15, 16.64], [2.23, 8.92, 16.64], [4.46, 8.92, 18.82], [2.23, 6.69, 18.94], [0.0, 4.46, 21.7], [2.23, 6.69, 21.82], [-0.01, 4.45, 23.99], [2.23, 4.46, 23.96], [-0.0, 6.68, 23.94], [2.28, 6.65, 26.21], [-4.46, 13.37, 26.26], [0.0, 8.91, 7.0], [-2.23, 2.22, 7.1], [-0.0, 4.46, 9.29], [-2.23, 4.46, 9.31], [0.0, 2.23, 9.31], [-2.23, 2.23, 11.46], [-0.0, 4.46, 11.59], [-2.23, 2.23, 14.34], [0.0, 8.92, 14.46], [-2.23, 2.23, 16.64], [-0.0, 2.23, 16.64], [-2.23, 4.46, 16.64], [-0.0, 4.46, 18.82], [-2.23, 2.23, 18.94], [0.0, 8.92, 21.7], [-2.23, 2.23, 21.82], [0.01, 8.92, 23.99], [2.23, 8.91, 23.94], [-4.45, 2.23, 23.97], [-2.28, 2.18, 26.22], [-0.02, 4.44, 26.24], [-1.57, 11.75, 46.76], [-0.83, 9.52, 45.53], [-1.57, 11.75, 43.91], [-0.82, 9.52, 42.38], [-1.57, 11.75, 40.73], [-0.82, 9.52, 39.49], [-1.56, 11.75, 36.69], [-0.82, 9.52, 35.45], [-1.57, 11.75, 33.8], [-0.82, 9.52, 32.27], [-1.56, 11.74, 30.64], [-0.82, 9.52, 29.39], [-4.54, 5.81, 46.76], [-3.8, 3.57, 45.53], [-4.54, 5.8, 43.91], [-3.8, 3.57, 42.38], [-4.54, 5.8, 40.73], [-3.8, 3.57, 39.49], [-4.54, 5.8, 36.69], [-3.8, 3.57, 35.45], [-4.54, 5.8, 33.8], [-3.8, 3.57, 32.27], [-4.55, 5.8, 30.65], [-3.8, 3.58, 29.39], [-3.05, 8.78, 46.76], [-2.31, 6.54, 45.53], [-3.05, 8.78, 43.91], [-2.31, 6.55, 42.38], [-3.05, 8.78, 40.73], [-2.31, 6.55, 39.49], [-3.05, 8.78, 36.69], [-2.31, 6.55, 35.45], [-3.05, 8.78, 33.8], [-2.31, 6.55, 32.28], [-3.06, 8.79, 30.65], [-2.31, 6.55, 29.44], [1.41, 10.26, 46.76], [2.15, 8.03, 45.53], [1.41, 10.26, 43.91], [2.15, 8.03, 42.38], [1.41, 10.26, 40.73], [2.15, 8.03, 39.49], [1.41, 10.26, 36.69], [2.15, 8.03, 35.45], [1.41, 10.26, 33.8], [2.15, 8.03, 32.27], [1.4, 10.27, 30.64], [2.15, 8.05, 29.4], [-1.57, 4.32, 46.76], [-0.83, 2.09, 45.53], [-1.57, 4.32, 43.91], [-0.82, 2.09, 42.38], [-1.57, 4.32, 40.73], [-0.82, 2.09, 39.49], [-1.56, 4.32, 36.69], [-0.82, 2.09, 35.45], [-1.57, 4.32, 33.8], [-0.82, 2.09, 32.27], [-1.56, 4.31, 30.65], [-0.81, 2.09, 29.4], [-0.08, 7.29, 46.76], [0.66, 5.06, 45.53], [-0.08, 7.29, 43.91], [0.66, 5.06, 42.38], [-0.08, 7.29, 40.73], [0.66, 5.06, 39.49], [-0.08, 7.29, 36.69], [0.66, 5.06, 35.45], [-0.08, 7.29, 33.8], [0.66, 5.06, 32.27], [-0.07, 7.29, 30.65], [0.66, 5.06, 29.39], [4.38, 8.78, 46.76], [-3.8, 11.0, 45.53], [4.38, 8.78, 43.91], [-3.8, 11.01, 42.38], [4.38, 8.78, 40.73], [-3.8, 11.01, 39.49], [4.38, 8.78, 36.69], [-3.8, 11.01, 35.45], [4.38, 8.78, 33.8], [-3.8, 11.01, 32.27], [4.38, 8.78, 30.64], [-3.81, 11.01, 29.39], [1.41, 2.83, 46.76], [-6.77, 5.06, 45.53], [1.41, 2.83, 43.91], [-6.77, 5.06, 42.38], [1.41, 2.83, 40.73], [-6.77, 5.06, 39.49], [1.41, 2.83, 36.69], [-6.77, 5.06, 35.45], [1.41, 2.83, 33.8], [-6.77, 5.06, 32.27], [1.41, 2.84, 30.64], [-6.77, 5.05, 29.39], [2.89, 5.81, 46.76], [-5.28, 8.03, 45.53], [2.89, 5.8, 43.91], [-5.28, 8.03, 42.38], [2.89, 5.8, 40.73], [-5.28, 8.03, 39.49], [2.89, 5.8, 36.69], [-5.28, 8.03, 35.45], [2.89, 5.8, 33.8], [-5.28, 8.03, 32.27], [2.88, 5.8, 30.64], [-5.28, 8.04, 29.39]], "relaxed_positions_A": [[-4.46, 4.45, 7.0], [-2.23, 6.68, 7.1], [-0.0, 8.92, 9.29], [-2.23, 8.92, 9.31], [0.0, 6.69, 9.31], [-2.23, 6.69, 11.46], [0.0, 8.92, 11.59], [-2.23, 6.69, 14.34], [-4.46, 4.46, 14.46], [-2.23, 6.69, 16.64], [0.0, 6.69, 16.64], [-2.23, 8.92, 16.64], [0.0, 8.92, 18.82], [-2.23, 6.69, 18.94], [-4.46, 4.46, 21.7], [-2.23, 6.69, 21.82], [-4.47, 4.47, 23.99], [-2.24, 4.47, 23.98], [-4.45, 6.7, 23.98], [-2.22, 6.71, 26.05], [0.02, 8.9, 26.28], [-4.46, 8.91, 7.0], [-2.23, 11.14, 7.1], [-4.46, 4.46, 9.29], [-6.69, 4.46, 9.31], [-4.46, 2.23, 9.31], [-2.23, 11.15, 11.46], [-4.46, 4.46, 11.59], [-2.23, 11.15, 14.34], [-4.46, 8.92, 14.46], [-2.23, 11.15, 16.64], [0.0, 11.15, 16.64], [-6.69, 4.46, 16.64], [-4.46, 4.46, 18.82], [-2.23, 11.15, 18.94], [-4.46, 8.92, 21.7], [-2.23, 11.15, 21.82], [-4.45, 8.93, 23.99], [-2.22, 8.92, 23.98], [-4.46, 11.15, 23.99], [-2.19, 11.19, 26.21], [-4.48, 4.48, 26.28], [-4.46, 13.37, 7.0], [-6.69, 6.68, 7.1], [-4.46, 8.92, 9.29], [2.23, 4.46, 9.31], [-4.46, 6.69, 9.31], [-6.69, 6.69, 11.46], [-4.46, 8.92, 11.59], [-6.69, 6.69, 14.34], [-8.92, 4.46, 14.46], [-6.69, 6.69, 16.64], [-4.46, 6.69, 16.64], [2.23, 4.46, 16.64], [-4.46, 8.92, 18.82], [-6.69, 6.69, 18.94], [-8.92, 4.46, 21.7], [-6.69, 6.69, 21.82], [-8.92, 4.46, 24.0], [-6.69, 4.46, 23.99], [-0.01, 2.23, 23.99], [-6.72, 6.72, 26.2], [-4.44, 8.93, 26.28], [0.0, 4.45, 7.0], [2.23, 6.68, 7.1], [-0.0, 0.0, 9.29], [2.23, 8.92, 9.31], [-4.46, 11.15, 9.31], [2.23, 6.69, 11.46], [4.46, 8.92, 11.59], [2.23, 6.69, 14.34], [0.0, 4.46, 14.46], [2.23, 6.69, 16.64], [-4.46, 11.15, 16.64], [2.23, 8.92, 16.64], [4.46, 8.92, 18.82], [2.23, 6.69, 18.94], [0.0, 4.46, 21.7], [2.23, 6.69, 21.82], [-0.0, 4.45, 23.99], [2.23, 4.46, 24.0], [0.0, 6.68, 23.98], [2.26, 6.65, 26.17], [-4.46, 13.37, 26.31], [0.0, 8.91, 7.0], [-2.23, 2.22, 7.1], [-0.0, 4.46, 9.29], [-2.23, 4.46, 9.31], [0.0, 2.23, 9.31], [-2.23, 2.23, 11.46], [0.0, 4.46, 11.59], [-2.23, 2.23, 14.34], [0.0, 8.92, 14.46], [-2.23, 2.23, 16.64], [0.0, 2.23, 16.64], [-2.23, 4.46, 16.64], [0.0, 4.46, 18.82], [-2.23, 2.23, 18.94], [0.0, 8.92, 21.7], [-2.23, 2.23, 21.82], [0.01, 8.92, 23.98], [2.23, 8.91, 23.99], [-4.46, 2.23, 24.01], [-2.27, 2.2, 26.18], [-0.02, 4.44, 26.28], [-1.57, 11.75, 46.77], [-0.83, 9.52, 45.54], [-1.57, 11.75, 43.92], [-0.82, 9.52, 42.39], [-1.57, 11.75, 40.74], [-0.82, 9.52, 39.5], [-1.57, 11.75, 36.7], [-0.82, 9.52, 35.46], [-1.57, 11.75, 33.81], [-0.82, 9.52, 32.27], [-1.56, 11.75, 30.63], [-0.82, 9.52, 29.37], [-4.54, 5.81, 46.77], [-3.8, 3.57, 45.54], [-4.54, 5.8, 43.92], [-3.8, 3.57, 42.39], [-4.54, 5.8, 40.74], [-3.8, 3.57, 39.5], [-4.54, 5.8, 36.7], [-3.8, 3.58, 35.46], [-4.54, 5.8, 33.81], [-3.8, 3.57, 32.27], [-4.55, 5.8, 30.64], [-3.8, 3.58, 29.37], [-3.05, 8.78, 46.77], [-2.31, 6.55, 45.54], [-3.05, 8.78, 43.92], [-2.31, 6.55, 42.39], [-3.05, 8.78, 40.74], [-2.31, 6.55, 39.5], [-3.05, 8.78, 36.7], [-2.31, 6.55, 35.46], [-3.05, 8.78, 33.81], [-2.31, 6.55, 32.27], [-3.05, 8.78, 30.64], [-2.31, 6.54, 29.42], [1.41, 10.27, 46.77], [2.15, 8.03, 45.54], [1.41, 10.26, 43.92], [2.15, 8.03, 42.39], [1.41, 10.26, 40.74], [2.15, 8.03, 39.5], [1.41, 10.26, 36.7], [2.15, 8.03, 35.46], [1.41, 10.26, 33.81], [2.15, 8.04, 32.27], [1.4, 10.27, 30.63], [2.14, 8.05, 29.39], [-1.57, 4.32, 46.77], [-0.83, 2.09, 45.54], [-1.57, 4.32, 43.92], [-0.82, 2.09, 42.39], [-1.57, 4.32, 40.74], [-0.82, 2.09, 39.5], [-1.57, 4.32, 36.7], [-0.82, 2.09, 35.46], [-1.57, 4.32, 33.81], [-0.82, 2.09, 32.27], [-1.56, 4.31, 30.64], [-0.81, 2.09, 29.39], [-0.08, 7.29, 46.77], [0.66, 5.06, 45.54], [-0.08, 7.29, 43.92], [0.66, 5.06, 42.39], [-0.08, 7.29, 40.74], [0.66, 5.06, 39.5], [-0.08, 7.29, 36.7], [0.66, 5.06, 35.46], [-0.08, 7.29, 33.81], [0.66, 5.06, 32.27], [-0.08, 7.29, 30.64], [0.66, 5.06, 29.37], [4.38, 8.78, 46.77], [-3.8, 11.01, 45.54], [4.38, 8.78, 43.92], [-3.8, 11.01, 42.39], [4.38, 8.78, 40.74], [-3.8, 11.01, 39.5], [4.38, 8.78, 36.7], [-3.8, 11.01, 35.46], [4.38, 8.78, 33.81], [-3.8, 11.01, 32.26], [4.38, 8.78, 30.63], [-3.81, 11.0, 29.38], [1.41, 2.83, 46.77], [-6.77, 5.06, 45.54], [1.41, 2.83, 43.92], [-6.77, 5.06, 42.39], [1.41, 2.83, 40.74], [-6.77, 5.06, 39.5], [1.41, 2.83, 36.7], [-6.77, 5.06, 35.46], [1.41, 2.83, 33.81], [-6.77, 5.06, 32.26], [1.41, 2.84, 30.63], [-6.77, 5.05, 29.38], [2.89, 5.81, 46.77], [-5.28, 8.03, 45.54], [2.89, 5.8, 43.92], [-5.28, 8.03, 42.39], [2.89, 5.8, 40.74], [-5.28, 8.03, 39.5], [2.89, 5.8, 36.7], [-5.28, 8.03, 35.46], [2.89, 5.8, 33.81], [-5.28, 8.03, 32.27], [2.89, 5.8, 30.63], [-5.28, 8.04, 29.38]], "largest_force_eV_per_A": 0.019}, "run_times": ["structure search with the learned potential PET-MAD and D3 (213 atoms): 227 s on 16 vCPUs (AMD EPYC).", "r²SCAN+rVV10 potentials and edges of a bulk crystal in our DFT code (7 atoms): 9 s on 16 vCPUs (AMD EPYC).", "HSE06 band edges of a bulk crystal in our DFT code (7 atoms): 9 s on 16 vCPUs (Intel Xeon).", "r²SCAN+rVV10 relaxation of a slab in our DFT code, 3 runs (105 to 213 atoms): 40 to 962 s each on 16 vCPUs (AMD EPYC, Intel Xeon).", "r²SCAN+rVV10 single point of a slab in our DFT code (213 atoms): 1,158 s on 60 vCPUs (Intel Xeon).", "r²SCAN+rVV10 single point of a slab in our DFT code, 2 runs (105 to 108 atoms): 191 to 225 s each on 16 vCPUs (Intel Xeon)."]}